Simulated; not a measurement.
{"property": "ideal tensile strength", "host": "W", "host_structure": "bcc", "load": "tension along [1 0 0]", "guest": "Ge on 1 of 16 W sites", "cell": "W15Ge", "series": ["The ideal strength of bcc W in tension along [1 0 0], with a guest on 1 of 16 W sites", "The ideal strength of bcc W in tension along [1 0 0], by its share of Ge on W sites"], "definition": "The crystal is stretched along [1 0 0], which is z, with its atoms and the other five stresses relaxed. The x axis is along [0 1 0]. The guests form an ordered, neutral superlattice, whether or not so much would dissolve. Its planes of guests can set the peak, so a random solution's strength may be quite different. The ideal strength is the first peak of the true stress against the engineering strain, along a path that keeps the cell's periodicity and the symmetry that the load leaves. It is an upper bound for a crystal with no defects, and real ones usually fail far below it.", "method": "r²SCAN, PBEsol and RPBE each relaxed the crystal and followed its own path, in VASP 6.6.1 (a patched build), in a cell of 16 atoms with 432 k-points and Methfessel–Paxton smearing of 0.2 eV. All values are from plane waves to 600 eV and the PAW datasets W_sv_GW and Ge_d_GW. Stresses were corrected for the basis's Pulay stress. An optimiser of ours relaxed whatever the load's symmetry leaves free, until what was left should change the stress by about 1% or 0.02 GPa, though a point, even the peak, can be some 6% high where the crystal is about to give way. The highest point was then nudged, within that symmetry, and relaxed again more tightly. A fall of under 2% or 0.12 GPa isn't counted as a peak. The peak is the highest calculated point, so its strain can be off by half a step, and its stress can be about 2% low. The runs had no spin, and at the highest stress a start from parallel moments found no lower state. With no load, the cell was also relaxed from a shake, which found nothing over 0.015 eV lower. The pure host's path, on its own usual k-mesh, was tested near its highest stress, and further back if it was unstable there. The test took the phonons by finite displacements (Phonopy), at the 32 wavevectors of a supercell of 32 atoms with 216 k-points, and long waves in every direction from the elastic constants under that stress. It misses instabilities at other wavevectors, and any that has healed by that strain. Wavevectors are in the conventional cell's reciprocal vectors. There is no spin–orbit coupling, zero-point motion or temperature.", "known_errors": "Values of this sort haven't been checked against measurements. In a sample of cases, a finer k-mesh with less smearing moved most peaks by under 1%, but several metals' by up to 7%. Where a curve pauses, the mesh can also decide whether that pause counts as the first peak, and so change the value severalfold. Single points in a second code, our DFT code, on the same structures gave most peak stresses within 2%, and all over 1 GPa within 6%. A metal's first slope is less certain than its peak. In tests of a metal with a guest, the finer mesh moved changes from the pure host of under 20% by up to 2 percentage points, so a smaller change means little.", "peak_stress_GPa": {"r2SCAN": 25.6, "PBEsol": 23.7, "RPBE": 21.7}, "agreement": "The methods span 3.9 GPa, or 16% of their mean size.", "strain_at_the_peak_percent": {"r2SCAN": 15.0, "PBEsol": 12.5, "RPBE": 13.8}, "how_the_path_ends": {"r2SCAN, PBEsol and RPBE": "The stress passes through a smooth peak."}, "earlier_instability": "Whether a distortion that the path forbids sets in earlier wasn't tested. In r²SCAN, in the pure host, no tested phonon or long wave is clearly unstable at a strain of 12.5%, where the stress is 96% of its highest.", "pure_host_peak_stress_on_the_same_k_points_GPa": {"r2SCAN": 32.3, "PBEsol": 29.8, "RPBE": 27.4}, "change_from_the_pure_host_percent": {"r2SCAN": -20.7, "PBEsol": -20.4, "RPBE": -20.6}, "agreement_on_the_change": "The methods agree on the sign. They span 0.3 percentage points, or 1% of their mean size.", "unstrained_crystal": {"space_group": "Pm-3m (221)", "conventional_cell_to_which_the_indices_refer_as_a_mean_over_the_supercell": {"r2SCAN": {"a_ang": 3.159}, "PBEsol": {"a_ang": 3.147}, "RPBE": {"a_ang": 3.19}}, "volume_that_the_guest_adds_good_to_about_1_r2SCAN_ang3": -1.8, "structure_r2SCAN": {"cell_ang": [[0.0, 6.319, 0.0], [6.319, 0.0, 0.0], [0.0, 0.0, -6.319]], "atoms_ang": ["W 1.588 4.731 -4.731", "W 4.731 1.588 -4.731", "W 0.000 0.000 -3.159", "W 1.588 1.588 -1.588", "W 3.159 0.000 0.000", "W 0.000 3.159 0.000", "W 1.588 1.588 -4.731", "W 3.159 3.159 -3.159", "W 4.731 1.588 -1.588", "W 1.588 4.731 -1.588", "W 3.159 3.159 0.000", "W 4.731 4.731 -4.731", "W 0.000 3.159 -3.159", "W 3.159 0.000 -3.159", "W 4.731 4.731 -1.588", "Ge 0.000 0.000 0.000"]}}, "path_r2SCAN": {"columns": ["strain_percent", "stress_GPa", "energy_meV_per_atom", "volume_change_percent", "strain_along_x_percent", "strain_along_y_percent", "the_W–W_bond_that_stretches_most_ang"], "rows": ["0.0 | 0.01 | 0.0 | 0.0 | 0.0 | 0.0 | 3.175", "1.0 | 3.7 | 1.8 | 0.4 | -0.3 | -0.3 | 3.209", "2.5 | 8.78 | 11.1 | 1.0 | -0.7 | -0.7 | 3.259", "5.0 | 15.8 | 41.1 | 2.0 | -1.5 | -1.5 | 3.345", "7.5 | 21.1 | 85.2 | 2.9 | -2.2 | -2.2 | 3.431", "10.0 | 23.8 | 137.9 | 3.4 | -3.0 | -3.0 | 3.517", "12.5 | 25.3 | 194.2 | 3.9 | -3.9 | -3.9 | 3.598", "15.0 | 25.6 | 251.9 | 4.2 | -4.8 | -4.8 | 3.668", "16.2 | 25.3 | 280.1 | 4.3 | -5.3 | -5.3 | 3.704", "17.5 | 24.4 | 307.3 | 4.3 | -5.8 | -5.8 | 3.731"]}, "path_PBEsol_strain_percent_and_stress_GPa": "0.0 0.0; 1.0 3.49; 2.5 8.27; 5.0 15.0; 7.5 19.9; 10.0 22.5; 12.5 23.7; 15.0 23.4; 17.5 21.3", "path_RPBE_strain_percent_and_stress_GPa": "0.0 0.0; 1.0 3.22; 2.5 7.65; 5.0 13.7; 7.5 18.2; 10.0 20.4; 12.5 21.6; 13.8 21.7; 15.0 21.6; 17.5 19.8", "at_the_highest_stress_r2SCAN": {"space_group": "P4/mmm (123)", "stresses_xx_yy_zz_yz_xz_xy_GPa_tension_positive": [-0.02, -0.02, 25.6, 0.0, 0.0, 0.0], "bonds_in_the_cell_with_their_lengths_unstrained_and_here_ang": ["4 W–W: 3.18 to 3.67", "2 W–Ge: 3.16 to 3.63", "6 W–W: 3.16 to 3.63", "4 W–W: 3.14 to 3.60", "8 W–W: 2.73 to 2.81", "8 W–W: 2.72 to 2.79", "16 W–W: 2.74 to 2.81", "4 more sets", "12 W–W: 3.16 to 3.01", "4 W–Ge: 3.16 to 3.01", "8 W–W: 3.18 to 3.01"], "structure": {"cell_ang": [[0.0, 6.015, 0.0], [6.015, 0.0, 0.0], [0.0, 0.0, -7.267]], "atoms_ang": ["W 1.504 4.512 -5.433", "W 4.512 1.504 -5.433", "W 0.000 0.000 -3.633", "W 1.504 1.504 -1.834", "W 3.008 0.000 0.000", "W 0.000 3.008 0.000", "W 1.504 1.504 -5.433", "W 3.008 3.008 -3.633", "W 4.512 1.504 -1.834", "W 1.504 4.512 -1.834", "W 3.008 3.008 0.000", "W 4.512 4.512 -5.433", "W 0.000 3.008 -3.633", "W 3.008 0.000 -3.633", "W 4.512 4.512 -1.834", "Ge 0.000 0.000 0.000"]}}, "run_times": ["r²SCAN relaxation of the crystal, in VASP, 2 runs (1 atoms): 32 to 237 s each on 16 vCPUs (AMD EPYC).", "r²SCAN relaxations of the crystal with its guest, in VASP (16 atoms): 1,293 s on 32 vCPUs (Intel Xeon).", "r²SCAN relaxations along the path, in VASP, 3 runs (16 atoms): 1,397 to 1,564 s each on 32 vCPUs (AMD EPYC, Intel Xeon).", "r²SCAN relaxations along the path, in VASP, 2 runs (1 atoms): 268 to 558 s each on 16 vCPUs (AMD EPYC, Intel Xeon).", "r²SCAN phonons and stiffness of the unstrained crystal, in VASP (32 atoms): 3,227 s on 32 vCPUs (AMD EPYC).", "r²SCAN phonons and stiffness of the strained crystal, in VASP (32 atoms): 3,021 s on 32 vCPUs (AMD EPYC).", "r²SCAN single point at the peak, and a trial of moments, in VASP (16 atoms): 1,060 s on 32 vCPUs (AMD EPYC).", "PBEsol relaxation of the crystal, in VASP (16 atoms): 238 s on 32 vCPUs (AMD EPYC).", "PBEsol relaxations along the path, in VASP, 3 runs (16 atoms): 491 to 1,419 s each on 32 vCPUs (AMD EPYC, Intel Xeon).", "PBEsol relaxation of the crystal, in VASP (1 atoms): 34 s on 16 vCPUs (Intel Xeon).", "PBEsol relaxations along the path, in VASP (1 atoms): 265 s on 16 vCPUs (AMD EPYC).", "RPBE relaxation of the crystal, in VASP (16 atoms): 357 s on 32 vCPUs (AMD EPYC).", "RPBE relaxations along the path, in VASP, 3 runs (16 atoms): 854 to 1,326 s each on 32 vCPUs (AMD EPYC).", "RPBE relaxation of the crystal, in VASP (1 atoms): 74 s on 16 vCPUs (AMD EPYC).", "RPBE relaxations along the path, in VASP (1 atoms): 141 s on 16 vCPUs (Intel Xeon)."]}